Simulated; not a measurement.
{"material": "Pnma BaCu₂Se₂(001) on P-1 In₄Sn₃O₁₂(001)", "family": "junctions of semiconductors and insulators", "design": {"substrate": "In4Sn3O12", "film": "BaCu2Se2", "fit": 1}, "method": "One abrupt interface between two stoichiometric slabs in vacuum, at 0 K, with the film strained to the substrate. Indices are on the axes of each space group's standard setting. Each crystal was relaxed beforehand in r²SCAN+rVV10 in VASP. The learned potential PET-MAD ranked its faces and endings, and with D3 chose the arrangement, and but for magnetic metals and some other magnets set the film's thinning and inner displacements and each slab's far face, which DFT holds as they are. r²SCAN+rVV10 in our DFT code (PAW, 480 eV, dipole correction) relaxed up to 6 Å on each side of the interface, and the same atoms of each slab alone, for up to three pairs of endings. The values are those of the pair with the highest work of separation less the cost of its two cuts, which is the potential's less what the bare slabs gain in DFT. Band edges are those of the unstrained bulk crystals in HSE06, plus any spin–orbit shift from r²SCAN in VASP, lined up by the atoms' potentials in each slab's middle, and followed to the interface along any field there.", "check_against_measurements": {"summary": "The valence offsets were compared with published measurements on 103 pairs, whatever face was measured, and the conduction offsets on 40, many of them derived from measured gaps. They were 0.91 and 0.93 eV off (root mean square). Half of the valence offsets were within 0.38 eV, but 19 missed by over 1 eV, and the worst by 3.9 eV. Sorted afterwards, those with a face that is said to be made neutral by a partly filled plane, or with a warning of a field, did no better than predicting no change, and those with a gap of over 6 eV were about 1.2 eV off. The work and the dipole are unchecked. About a fifth of the library was added after this comparison: most of its magnets, ordered alloys and semimetals, every crystal of over 24 atoms, and those with Pr, Nd or a noble gas.", "properties": {"valence offset": {"bar": "missed, with a mean error in a change of 0.92 eV, against a bar of 0.35 and 1.76 for predicting no change", "least_change_taken_as_resolved": "0.95 eV"}, "conduction offset": {"bar": "missed, with a mean error in a change of 0.70 eV, against a bar of 0.35 and 1.42 for predicting no change", "least_change_taken_as_resolved": "0.95 eV"}}}, "warnings": ["Only those faces of In₄Sn₃O₁₂ that have small cells were tried, so it may have one of lower energy.", "In₄Sn₃O₁₂ is an ordered cell, which stands for a crystal whose mixed atoms are usually disordered.", "Nothing tests how far the two crystals would react in time, or whether this interface could be grown. Other faces, endings or oxygen contents can give very different values."], "caution": "Some of these results are doubtful; see the notes after them.", "substrate": {"formula": "In4Sn3O12", "space_group": "P-1", "lattice_lengths_A": [6.178, 6.266, 12.492], "face": "(001)", "cells_in_the_ending": 1, "outer_planes_before_relaxing": "InO, O at 0.5 Å, SnO at 1.3 Å, InO₂ at 1.9 Å (the cut goes through a plane of InO₂, and leaves it partly filled, with InO)", "on_the_relaxed_bare_face": "each element's outermost atom lies at a depth of 0.0 Å for O, 0.6 Å for In and 1.4 Å for Sn", "hse06_gap_eV": 2.78, "r2scan_rvv10_gap_without_spin_orbit_coupling_eV": 1.78, "spin_orbit_coupling_included": true, "bare_ionisation_energy_eV": 8.51, "bare_electron_affinity_eV": 5.73}, "film": {"formula": "BaCu2Se2", "space_group": "Pnma", "lattice_lengths_A": [9.511, 4.175, 10.752], "face": "(001)", "cells_in_the_ending": 1, "outer_planes_before_relaxing": "Cu, CuSe at 0.8 Å, CuSe at 1.6 Å, Cu at 2.4 Å", "on_the_relaxed_bare_face": "each element's outermost atom lies at a depth of 0.0 Å for Se, 0.2 Å for Cu and 3.0 Å for Ba", "note": "The lattice lengths are the unstrained crystal's, and the bare levels the strained film's.", "hse06_gap_eV": 1.69, "r2scan_rvv10_gap_without_spin_orbit_coupling_eV": 1.0, "spin_orbit_coupling_included": true, "bare_ionisation_energy_eV": 5.48, "bare_electron_affinity_eV": 3.79}, "fit": "2 cells of BaCu₂Se₂(001) on 2 of In₄Sn₃O₁₂(001), with [010] along [110], in 76.4 Å² and 252 atoms; the film is strained by −0.1% and −3.7% in the plane and +1.6% along its normal", "values": {"valence_offset_eV": 2.58, "conduction_offset_eV": 1.49, "work_of_separation_J_per_m2": 1.39, "shortest_distance_across_A": 1.89, "interface_dipole_eV": -0.45, "alignment": "staggered (type II), with the lower conduction edge in In₄Sn₃O₁₂ and the higher valence edge in BaCu₂Se₂"}, "standard_errors": {"valence_offset_eV": 0.2, "conduction_offset_eV": 0.2, "interface_dipole_eV": 0.2}, "definitions": {"valence_offset_eV": "The film's valence edge less the substrate's.", "conduction_offset_eV": "The film's conduction edge less the substrate's.", "work_of_separation_J_per_m2": "The energy to part the interface into two relaxed slabs, with the film still strained.", "shortest_distance_across_A": "The shortest distance between an atom of the substrate and one of the film.", "interface_dipole_eV": "How far joining raises the film's levels against the substrate's, from where a common vacuum level puts them.", "standard_errors": "Rough allowances for tied endings, a field in a slab, charge in r²SCAN's bands or a semimetal's gap on the k-mesh. They aren't statistical, and leave out the method's own error."}, "search": ["the learned potential PET-MAD, with D3's dispersion, relaxed 126 placings of 9 pairs of endings, and has a work of separation of 1.52 J/m² for this one", "In₄Sn₃O₁₂ ends, before relaxing and in one cell of its face, in InO, O at 0.5 Å, SnO at 1.3 Å, InO₂ at 1.9 Å (the cut goes through a plane of InO₂, and leaves it partly filled, with InO)", "BaCu₂Se₂ ends, before relaxing and in one cell of its face, in Cu, CuSe at 0.8 Å, CuSe at 1.6 Å, Cu at 2.4 Å"], "other_endings": ["in the same DFT with In₄Sn₃O₁₂ ending in InO₂, SnO at 0.7 Å, O at 1.5 Å, InO at 1.9 Å, which ranks 0.07 J/m² behind: valence offset +2.53 eV, conduction offset +1.44 eV, dipole −0.26 eV and work of separation 1.33 J/m², with a bare ionisation energy of 8.27 eV for In₄Sn₃O₁₂ and Cu–O nearest across (its joined cell's furthest atom, of Cu, moved 1.37 Å; less sure, for charge in r²SCAN's own bands, states deep in a bare slab's gap, a rearranged joined cell and the start of a reaction or of mixing)", "in the same DFT with In₄Sn₃O₁₂ ending in SnO₂, InO at 0.6 Å, O at 1.4 Å, InO at 1.9 Å and BaCu₂Se₂ ending in BaSe, BaSe at 1.7 Å, Cu at 2.4 Å, which ranks 0.08 J/m² behind: valence offset +2.75 eV, conduction offset +1.66 eV, dipole −2.18 eV and work of separation 1.23 J/m², with a bare ionisation energy of 8.17 eV for In₄Sn₃O₁₂, a bare ionisation energy of 3.24 eV for BaCu₂Se₂ and Ba–O nearest across (its joined cell's furthest atom, of Ba, moved 1.07 Å; less sure, for a field in a slab, charge in r²SCAN's own bands and states deep in a bare slab's gap)"], "bonding": "shortest distance across 1.89 Å (Cu–O, the film's atom first); contacts within 1.17 times their covalent radii and 0.7 Å of both atoms' shortest: Cu–O 7.9 per nm² at 1.89–2.17 Å, Se–In 2.6 per nm² at 2.59–2.64 Å", "structure": {"cell_A": [[5.167, 6.184, 0.0], [-7.189, 6.184, 0.0], [0.0, 0.0, 64.8]], "symbols": "O Sn O O In O In O Sn O O O O Sn O In O In O O Sn O O In O O Sn In O O O O In Sn O O In O O Sn O O In O In O Sn O O O O Sn O In O In O O Sn O O In O O Sn In O O O O In Sn O O In O O Sn O O In O In O Sn O O O O Sn O In O In O O Sn O O In O O Sn In O O O O In Sn O O In O O Sn O O In O In O Sn O O O O Sn O In O In O O Sn O O In O O Sn In O O O O In Sn O O In O Se Ba Ba Se Cu Cu Se Se Cu Cu Se Ba Ba Se Cu Cu Se Se Cu Cu Se Ba Ba Se Cu Cu Se Se Cu Cu Se Ba Ba Se Cu Cu Se Se Cu Cu Se Ba Ba Se Cu Cu Se Se Cu Cu Se Ba Ba Se Cu Cu Se Se Cu Cu Se Ba Ba Se Cu Cu Se Se Cu Cu Se Ba Ba Se Cu Cu Se Se Cu Cu Se Ba Ba Se Cu Cu Se Se Cu Cu Se Ba Ba Se Cu Cu Se Se Cu Cu", "substrate_atoms": 152, "positions_from_the_learned_potential_A": [[3.1, 6.32, 6.55], [-3.0, 8.09, 7.3], [-2.39, 9.96, 7.45], [-4.88, 8.78, 7.33], [2.4, 4.72, 7.73], [0.56, 5.73, 8.11], [-5.89, 7.66, 8.89], [-1.86, 7.79, 8.93], [-0.6, 4.45, 9.29], [3.56, 5.1, 9.46], [1.19, 3.54, 9.55], [-4.29, 7.72, 10.41], [-6.66, 6.22, 10.52], [-2.49, 6.83, 10.65], [-2.27, 9.67, 11.04], [2.75, 3.62, 11.1], [2.52, 5.56, 11.89], [-5.51, 6.76, 12.2], [1.41, 2.71, 12.46], [-1.88, 7.4, 12.53], [-0.5, 3.19, 12.97], [-0.28, 5.2, 13.35], [-3.45, 9.75, 13.6], [3.54, 5.77, 13.79], [-4.48, 7.01, 14.11], [0.32, 2.93, 14.86], [-4.79, 8.86, 14.91], [0.42, 5.59, 15.39], [2.31, 4.69, 15.57], [-1.66, 6.21, 15.58], [-5.54, 7.51, 16.47], [-3.33, 9.03, 16.47], [-1.44, 8.13, 16.65], [3.76, 4.86, 17.13], [-0.33, 4.61, 17.19], [-2.72, 6.71, 17.94], [-4.57, 7.95, 18.26], [2.43, 3.97, 18.45], [0.27, 2.34, 18.69], [0.49, 4.35, 19.07], [-5.32, 6.32, 19.51], [-2.43, 11.01, 19.58], [-1.69, 6.97, 19.85], [-3.55, 8.16, 20.16], [-3.77, 10.1, 20.93], [1.24, 4.09, 20.99], [-4.7, 6.85, 21.44], [0.48, 1.33, 21.54], [3.3, 6.0, 21.58], [-2.24, 10.14, 22.54], [-4.58, 8.62, 22.58], [0.6, 3.1, 22.68], [0.83, 5.86, 23.13], [4.83, 6.03, 23.19], [-1.57, 7.97, 23.96], [-3.43, 9.17, 24.28], [3.49, 5.13, 24.54], [1.21, 3.63, 24.61], [1.55, 5.61, 25.03], [-4.36, 7.62, 25.48], [-0.37, 6.02, 25.69], [0.47, 2.03, 25.82], [-2.49, 9.37, 26.28], [2.41, 5.15, 26.9], [-2.76, 11.31, 26.73], [-3.77, 7.94, 27.62], [-1.88, 7.06, 27.73], [1.37, 2.43, 27.64], [-3.79, 9.59, 29.15], [-0.33, 5.14, 28.43], [1.62, 4.39, 28.7], [0.59, 1.05, 29.05], [-4.69, 6.6, 29.16], [0.44, 2.94, 30.01], [-2.31, 10.36, 30.31], [-1.23, 6.32, 30.69], [-3.08, 6.32, 6.55], [-1.98, 1.91, 7.3], [-1.38, 3.78, 7.45], [1.3, 8.78, 7.33], [-3.78, 4.72, 7.73], [-5.62, 5.73, 8.11], [0.29, 7.66, 8.89], [-0.85, 1.6, 8.93], [-1.61, 10.64, 9.29], [-2.62, 5.1, 9.46], [0.18, 9.73, 9.55], [1.88, 7.72, 10.41], [-0.49, 6.22, 10.52], [3.69, 6.83, 10.65], [-1.26, 3.48, 11.04], [-3.43, 3.62, 11.1], [-3.66, 5.56, 11.89], [0.67, 6.76, 12.2], [0.4, 8.9, 12.46], [-0.87, 1.21, 12.53], [-1.51, 9.38, 12.97], [-1.29, 11.39, 13.35], [-2.44, 3.56, 13.6], [-2.63, 5.77, 13.79], [1.7, 7.01, 14.11], [-0.7, 9.11, 14.86], [1.39, 8.86, 14.91], [-5.76, 5.59, 15.39], [-3.87, 4.69, 15.57], [4.52, 6.21, 15.58], [0.64, 7.51, 16.47], [-2.32, 2.85, 16.47], [-0.43, 1.95, 16.65], [-2.41, 4.86, 17.13], [-1.34, 10.79, 17.19], [3.46, 6.71, 17.94], [1.61, 7.95, 18.26], [-3.75, 3.97, 18.45], [-0.74, 8.52, 18.69], [-0.52, 10.53, 19.07], [0.86, 6.32, 19.51], [-1.42, 4.83, 19.58], [-0.68, 0.78, 19.85], [2.63, 8.16, 20.16], [-2.76, 3.92, 20.93], [0.23, 10.27, 20.99], [1.47, 6.85, 21.44], [-0.53, 7.51, 21.54], [-2.87, 6.0, 21.58], [-1.23, 3.95, 22.54], [1.6, 8.62, 22.58], [-0.41, 9.29, 22.68], [-5.35, 5.86, 23.13], [-1.34, 6.03, 23.19], [-0.55, 1.79, 23.96], [-2.42, 2.99, 24.28], [-2.69, 5.13, 24.54], [0.2, 9.81, 24.61], [-4.59, 5.64, 24.99], [1.83, 7.59, 25.49], [-6.52, 6.02, 25.61], [-0.58, 8.21, 25.83], [-1.45, 3.23, 26.25], [-3.81, 5.25, 26.85], [-1.76, 5.11, 26.89], [2.44, 8.05, 27.54], [-0.85, 0.9, 27.56], [0.35, 8.62, 27.66], [-2.65, 3.77, 28.74], [-1.54, 11.19, 28.39], [-4.66, 4.47, 28.61], [-0.34, 7.24, 29.11], [1.67, 6.75, 29.19], [-0.48, 9.14, 30.11], [-1.27, 4.25, 30.23], [4.69, 6.36, 30.54], [2.48, 4.21, 58.25], [-4.17, 7.31, 57.99], [-0.38, 4.01, 56.75], [-1.1, 7.31, 56.64], [2.92, 3.84, 55.9], [-2.85, 6.15, 55.22], [-4.73, 7.77, 55.05], [1.41, 5.14, 54.32], [-0.47, 6.77, 54.27], [0.87, 2.96, 53.45], [-2.17, 5.57, 52.87], [-2.88, 8.84, 52.75], [0.71, 5.75, 51.23], [1.42, 2.48, 51.11], [-2.69, 6.01, 50.5], [-4.03, 9.81, 49.73], [-2.16, 8.19, 49.67], [-1.14, 4.69, 48.84], [0.73, 3.07, 48.79], [-0.62, 6.88, 48.03], [2.46, 4.22, 47.41], [-4.02, 7.13, 47.29], [-0.42, 4.04, 45.76], [-1.13, 7.31, 45.64], [2.97, 3.78, 45.03], [-2.87, 6.16, 44.27], [-4.74, 7.78, 44.2], [1.43, 5.1, 43.38], [-0.44, 6.72, 43.32], [0.91, 2.92, 42.56], [-2.17, 5.57, 41.94], [-2.88, 8.84, 41.82], [0.71, 5.75, 40.3], [1.42, 2.48, 40.18], [-2.69, 6.01, 39.57], [-4.03, 9.81, 38.8], [-2.16, 8.19, 38.74], [-1.14, 4.69, 37.92], [0.73, 3.07, 37.86], [-0.62, 6.88, 37.1], [2.48, 4.23, 36.5], [-4.08, 7.18, 36.45], [-0.35, 3.96, 34.76], [-1.08, 7.27, 34.7], [3.04, 3.71, 33.26], [-2.99, 6.24, 33.63], [-4.92, 7.64, 33.38], [1.45, 5.22, 32.29], [-0.67, 6.76, 32.46], [1.35, 2.78, 31.7], [-0.1, 1.12, 58.25], [-1.59, 10.41, 57.99], [2.2, 7.1, 56.75], [-3.69, 4.22, 56.64], [0.33, 0.74, 55.9], [-0.26, 9.24, 55.22], [-2.15, 10.86, 55.05], [-1.18, 2.05, 54.32], [-3.06, 3.68, 54.27], [3.45, 6.06, 53.45], [0.41, 8.66, 52.87], [-5.46, 5.75, 52.75], [-1.87, 2.66, 51.23], [4.0, 5.57, 51.11], [-0.1, 9.1, 50.5], [-6.61, 6.72, 49.73], [-4.74, 5.1, 49.67], [1.44, 7.78, 48.84], [3.31, 6.17, 48.79], [-3.2, 3.78, 48.03], [-0.12, 1.13, 47.41], [-1.44, 10.23, 47.29], [2.16, 7.13, 45.76], [-3.72, 4.22, 45.64], [0.39, 0.69, 45.03], [-0.29, 9.26, 44.27], [-2.16, 10.87, 44.2], [-1.15, 2.01, 43.38], [-3.02, 3.63, 43.32], [3.49, 6.01, 42.56], [0.41, 8.66, 41.94], [-5.46, 5.75, 41.82], [-1.87, 2.66, 40.3], [4.0, 5.57, 40.18], [-0.1, 9.1, 39.57], [-6.61, 6.72, 38.8], [-4.74, 5.1, 38.74], [1.44, 7.78, 37.92], [3.31, 6.17, 37.86], [-3.2, 3.78, 37.1], [-0.12, 1.13, 36.54], [-1.47, 10.28, 36.34], [2.27, 7.11, 34.77], [-3.71, 4.28, 34.85], [-6.64, 6.68, 32.18], [-0.16, 9.21, 33.62], [-1.95, 10.6, 32.93], [-2.14, 2.75, 32.17], [0.87, 8.93, 31.42], [2.64, 6.9, 30.99]], "relaxed_positions_A": [[3.1, 6.32, 6.55], [-3.0, 8.09, 7.3], [-2.39, 9.96, 7.45], [-4.88, 8.78, 7.33], [2.4, 4.72, 7.73], [0.56, 5.73, 8.11], [-5.89, 7.66, 8.89], [-1.86, 7.79, 8.93], [-0.6, 4.45, 9.29], [3.56, 5.1, 9.46], [1.19, 3.54, 9.55], [-4.29, 7.72, 10.41], [-6.66, 6.22, 10.52], [-2.49, 6.83, 10.65], [-2.27, 9.67, 11.04], [2.75, 3.62, 11.1], [2.52, 5.56, 11.89], [-5.51, 6.76, 12.2], [1.41, 2.71, 12.46], [-1.88, 7.4, 12.53], [-0.5, 3.19, 12.97], [-0.28, 5.2, 13.35], [-3.45, 9.75, 13.6], [3.54, 5.77, 13.79], [-4.48, 7.01, 14.11], [0.32, 2.93, 14.86], [-4.79, 8.86, 14.91], [0.42, 5.59, 15.39], [2.31, 4.69, 15.57], [-1.66, 6.21, 15.58], [-5.54, 7.51, 16.47], [-3.33, 9.03, 16.47], [-1.44, 8.13, 16.65], [3.76, 4.86, 17.13], [-0.33, 4.61, 17.19], [-2.72, 6.71, 17.94], [-4.57, 7.95, 18.26], [2.43, 3.97, 18.45], [0.27, 2.34, 18.69], [0.49, 4.35, 19.07], [-5.32, 6.32, 19.51], [-2.43, 11.01, 19.58], [-1.69, 6.97, 19.85], [-3.55, 8.16, 20.16], [-3.77, 10.1, 20.93], [1.24, 4.09, 20.99], [-4.7, 6.85, 21.44], [0.48, 1.33, 21.54], [3.3, 6.0, 21.58], [-2.24, 10.14, 22.54], [-4.58, 8.62, 22.58], [0.6, 3.1, 22.68], [0.83, 5.86, 23.13], [4.83, 6.03, 23.19], [-1.57, 7.97, 23.96], [-3.43, 9.17, 24.28], [3.49, 5.13, 24.54], [1.21, 3.63, 24.61], [1.55, 5.61, 25.06], [-4.36, 7.62, 25.46], [-0.38, 6.01, 25.68], [0.47, 2.03, 25.83], [-2.48, 9.38, 26.26], [2.42, 5.14, 26.91], [-2.74, 11.31, 26.76], [-3.76, 7.95, 27.64], [-1.86, 7.08, 27.71], [1.39, 2.43, 27.63], [-3.74, 9.62, 29.1], [-0.3, 5.18, 28.44], [1.64, 4.4, 28.73], [0.59, 1.06, 29.07], [-4.68, 6.61, 29.17], [0.45, 2.95, 29.98], [-2.3, 10.37, 30.34], [-1.23, 6.38, 30.68], [-3.08, 6.32, 6.55], [-1.98, 1.91, 7.3], [-1.38, 3.78, 7.45], [1.3, 8.78, 7.33], [-3.78, 4.72, 7.73], [-5.62, 5.73, 8.11], [0.29, 7.66, 8.89], [-0.85, 1.6, 8.93], [-1.61, 10.64, 9.29], [-2.62, 5.1, 9.46], [0.18, 9.73, 9.55], [1.88, 7.72, 10.41], [-0.49, 6.22, 10.52], [3.69, 6.83, 10.65], [-1.26, 3.48, 11.04], [-3.43, 3.62, 11.1], [-3.66, 5.56, 11.89], [0.67, 6.76, 12.2], [0.4, 8.9, 12.46], [-0.87, 1.21, 12.53], [-1.51, 9.38, 12.97], [-1.29, 11.39, 13.35], [-2.44, 3.56, 13.6], [-2.63, 5.77, 13.79], [1.7, 7.01, 14.11], [-0.7, 9.11, 14.86], [1.39, 8.86, 14.91], [-5.76, 5.59, 15.39], [-3.87, 4.69, 15.57], [4.52, 6.21, 15.58], [0.64, 7.51, 16.47], [-2.32, 2.85, 16.47], [-0.43, 1.95, 16.65], [-2.41, 4.86, 17.13], [-1.34, 10.79, 17.19], [3.46, 6.71, 17.94], [1.61, 7.95, 18.26], [-3.75, 3.97, 18.45], [-0.74, 8.52, 18.69], [-0.52, 10.53, 19.07], [0.86, 6.32, 19.51], [-1.42, 4.83, 19.58], [-0.68, 0.78, 19.85], [2.63, 8.16, 20.16], [-2.76, 3.92, 20.93], [0.23, 10.27, 20.99], [1.47, 6.85, 21.44], [-0.53, 7.51, 21.54], [-2.87, 6.0, 21.58], [-1.23, 3.95, 22.54], [1.6, 8.62, 22.58], [-0.41, 9.29, 22.68], [-5.35, 5.86, 23.13], [-1.34, 6.03, 23.19], [-0.55, 1.79, 23.96], [-2.42, 2.99, 24.28], [-2.69, 5.13, 24.54], [0.2, 9.81, 24.61], [-4.58, 5.63, 25.01], [1.84, 7.59, 25.48], [-6.52, 6.01, 25.59], [-0.59, 8.21, 25.86], [-1.44, 3.24, 26.23], [-3.8, 5.27, 26.86], [-1.75, 5.1, 26.95], [2.46, 8.07, 27.56], [-0.84, 0.92, 27.55], [0.37, 8.64, 27.65], [-2.59, 3.82, 28.71], [-1.52, 11.2, 28.4], [-4.64, 4.49, 28.64], [-0.31, 7.27, 29.12], [1.7, 6.79, 29.19], [-0.45, 9.18, 30.1], [-1.24, 4.29, 30.28], [4.69, 6.36, 30.54], [2.48, 4.21, 58.27], [-4.17, 7.31, 58.01], [-0.38, 4.01, 56.77], [-1.1, 7.31, 56.67], [2.92, 3.83, 55.92], [-2.84, 6.14, 55.24], [-4.73, 7.76, 55.07], [1.41, 5.14, 54.34], [-0.47, 6.77, 54.29], [0.87, 2.96, 53.47], [-2.17, 5.57, 52.89], [-2.88, 8.84, 52.77], [0.72, 5.75, 51.25], [1.42, 2.48, 51.13], [-2.68, 6.01, 50.52], [-4.02, 9.81, 49.75], [-2.16, 8.19, 49.69], [-1.14, 4.68, 48.87], [0.73, 3.07, 48.81], [-0.62, 6.87, 48.05], [2.47, 4.22, 47.43], [-4.01, 7.13, 47.31], [-0.42, 4.03, 45.79], [-1.13, 7.31, 45.67], [2.98, 3.78, 45.05], [-2.87, 6.16, 44.29], [-4.74, 7.78, 44.22], [1.44, 5.1, 43.41], [-0.43, 6.72, 43.35], [0.91, 2.91, 42.58], [-2.17, 5.57, 41.96], [-2.88, 8.84, 41.85], [0.72, 5.75, 40.32], [1.42, 2.48, 40.2], [-2.68, 6.01, 39.59], [-4.02, 9.81, 38.82], [-2.16, 8.19, 38.76], [-1.14, 4.68, 37.94], [0.73, 3.07, 37.88], [-0.62, 6.87, 37.12], [2.48, 4.24, 36.51], [-4.09, 7.18, 36.45], [-0.34, 3.95, 34.8], [-1.08, 7.25, 34.74], [3.04, 3.73, 33.18], [-2.96, 6.18, 33.63], [-4.84, 7.63, 33.33], [1.4, 5.21, 32.23], [-0.71, 6.83, 32.47], [1.38, 2.72, 31.67], [-0.1, 1.12, 58.27], [-1.59, 10.4, 58.01], [2.21, 7.1, 56.77], [-3.68, 4.22, 56.67], [0.34, 0.74, 55.92], [-0.26, 9.23, 55.24], [-2.14, 10.86, 55.07], [-1.17, 2.04, 54.34], [-3.05, 3.68, 54.29], [3.46, 6.05, 53.47], [0.41, 8.66, 52.89], [-5.46, 5.75, 52.77], [-1.86, 2.66, 51.25], [4.01, 5.57, 51.13], [-0.1, 9.1, 50.52], [-6.6, 6.71, 49.75], [-4.74, 5.1, 49.69], [1.44, 7.77, 48.87], [3.31, 6.16, 48.81], [-3.2, 3.78, 48.05], [-0.12, 1.12, 47.43], [-1.43, 10.22, 47.31], [2.16, 7.13, 45.79], [-3.71, 4.22, 45.67], [0.4, 0.69, 45.05], [-0.29, 9.25, 44.29], [-2.15, 10.87, 44.22], [-1.15, 2.01, 43.41], [-3.01, 3.62, 43.35], [3.5, 6.0, 42.58], [0.41, 8.66, 41.96], [-5.46, 5.75, 41.85], [-1.86, 2.66, 40.32], [4.01, 5.57, 40.2], [-0.1, 9.1, 39.59], [-6.6, 6.71, 38.82], [-4.74, 5.1, 38.76], [1.44, 7.77, 37.94], [3.31, 6.16, 37.88], [-3.2, 3.78, 37.12], [-0.12, 1.13, 36.54], [-1.47, 10.28, 36.37], [2.26, 7.08, 34.81], [-3.7, 4.25, 34.86], [-6.62, 6.65, 32.23], [-0.16, 9.17, 33.63], [-1.94, 10.59, 32.95], [-2.13, 2.75, 32.17], [0.91, 8.94, 31.4], [2.63, 6.89, 31.04]], "largest_force_eV_per_A": 0.033}, "notes_on_the_results": {"warnings": ["The slab of In₄Sn₃O₁₂ carries a field, by which its levels are put 0.20 eV lower at the interface than in its middle. The values are less sure for that.", "In₄Sn₃O₁₂'s bare levels, and so the dipole, are those of its partly filled plane, and may be far from a real surface's. So may the line-up, where the crystals hardly bond.", "Alone, the slab of BaCu₂Se₂ has states deep in its gap, as a face that isn't fully reconstructed does. Its bare levels, the dipole and the work may therefore be far from a real surface's, and so may the line-up where the crystals hardly bond.", "In r²SCAN's narrower gaps the two crystals' bands overlap, so charge that passes between them may make the offsets too small.", "The joined cell has rearranged, moving an atom of Cu in BaCu₂Se₂ by 1.9 Å, and another search could end elsewhere.", "The crystals have begun to react or mix, and the values include that. These atoms have lost at least half of their shortest bonds to their own crystal, and are bonded to the other: 1 Cu of BaCu₂Se₂ (from Se to O) and 1 Se of BaCu₂Se₂ (from Cu to In)."]}, "run_times": ["structure search with the learned potential PET-MAD and D3 (252 atoms): 1,634 s on 16 vCPUs (AMD EPYC).", "r²SCAN+rVV10 potentials and edges of a bulk crystal in our DFT code, 2 runs (20 to 38 atoms): 10 to 14 s each on 16 vCPUs (AMD EPYC).", "HSE06 band edges of a bulk crystal in our DFT code, 2 runs (20 to 38 atoms): 17 to 23 s each on 60 vCPUs (AMD EPYC).", "r²SCAN+rVV10 relaxation of a slab in our DFT code, 8 runs (100 to 252 atoms): 102 to 1,203 s each on 16 vCPUs (AMD EPYC, Intel Xeon).", "r²SCAN+rVV10 single point of a slab in our DFT code, 3 runs (252 atoms): 267 to 386 s each on 60 vCPUs (AMD EPYC, Intel Xeon).", "r²SCAN+rVV10 single point of a slab in our DFT code, 5 runs (100 to 152 atoms): 99 to 156 s each on 16 vCPUs (AMD EPYC, Intel Xeon)."]}